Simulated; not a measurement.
{"series": "Thermal ALD on Mo(111) from Mo(PhEt)2", "what_changes": "the co-reactant", "about": "These values are gathered from the members' own records, and the series may have further members that aren't given here. A pair of members is compared in the methods that have both. The methods disagree on it if two put it in opposite orders, each by more than any stated margin, and it's otherwise too close to tell if one is within that margin. Signs are counted likewise. A percentage is null where the mean size is within the margin. Agreement between methods doesn't show that they're right.", "quantities": [{"quantity": "the lowest temperature at which the film grows, limited or not, in K", "methods_and_checks": ["Our own mean-field simulations of thermal ALD on one face of the film, every 25 °C from 50 to 650 °C, with rate constants from plane-wave DFT: rev-vdW-DF2's structures and vibrations, and each functional's single points. Doses are 10 Pa of the precursor for 2 s and 100 Pa of each co-reactant for 10 s. optB88-vdW is close kin to rev-vdW-DF2, and RPBE has no dispersion, which can give a molecule a false barrier to landing. The model has only the film's own surface and buries free carbon only where a quantity says so, so it can miss the decomposition that ends a real window. It assumes that by-products never return, so that an uphill cycle can run, that a dose of Si or B limits itself, and that just one layer of a compound film can react in a cycle, and mixes freely. It also assumes that H and a co-reactant's own species don't crowd the precursor's, though in DFT's layers they do. Many windows rest on that, so a note gives rev-vdW-DF2's value with shared crowding where it differs. Each cycle has its own list of steps, whose choice can change a carbon-bearing precursor's growth hundreds of times, and decide whether there is any. A full layer can jam, since a step's products need their whole size in it, which can give a false lack of growth. Growth can be very sensitive to those sizes: making one residue 7% smaller cut one cycle's a hundredfold, and giving fragments that differ only in H their own sizes, in place of one, moved some onsets by over 200 K, in several functionals alike. Growth counts as the film's where it's near its composition, the precursor doesn't go on depositing with its residues, and no one foreign solid stays favoured, with over one atom a nm² of its foreign elements on the face, through all the doses (in unlimited growth, the precursor's) of the last cycle, or of most of the last ones where they swing. One usually is after some dose, so a real film may be impure. Growth doesn't count as self-limited where a longer dose of the precursor, or of a co-reactant with Al or Zn, was found to raise the deposit steeply, to several layers. All four functionals put every checked deposition from a halide, a carbonyl or RuO4 too far uphill, by about half of its enthalpy's mean size, so a lack of growth, or etching, may be false even where they agree. This model missed our pass mark against published processes (70% of each outcome right, and temperatures within 50 K, better than guessing their median and 75% in order). So did an earlier version, whose cases guided its changes. It ran at its own doses, on flat faces, and is fitted to no case, but wasn't built blind to any. Growth counted, self-limited or not, at any temperature that the paper tried, unless one foreign solid stayed favoured. The figures are rev-vdW-DF2's. Its new cases are too few for a pass. Of 6 processes that grew the metal, it grew it in 3, but all of those are just old cases with one more dose. In 6 that grew an oxide or a nitride, it grew no metal, but nothing else either. For 7 precursors, its temperatures of decomposition were a mean 219 K from the published ones (42% of the absolute temperature; +162 K with its sign), or 120 K (23%; +40 K) if their carbon can become graphite, against 85 K for guessing their median. Many of the published ones are only upper bounds, and one is disputed. On the old cases, which are no test of the changes, it grew the metal in 19 of the 24 that did (RPBE in 4, and rev-vdW-DF2 in 2 if every adsorbate crowds every other), and wrongly in 3 of the 11 that didn't. It was off by 78 K (16%; +58 K) in 18 lowest reported temperatures of growth, against 47 K for guessing, and by 267 K (50%; +255 K) in 8 of decomposition, or 126 K (24%; +37 K) with graphite, against 86 K. Temperatures outside 50 to 650 °C count as those ends, and without graphite 9 of the 15 precursors didn't decompose below 650 °C. Most of the processes that grew the metal burn the ligands of Ru, Rh or Ir, and none confirms the model's growth from a chloride, or of a silicide or an aluminide. The model also missed our pass mark on published processes for Co, Cu, Ni, Pt, W and four nitrides, with no silicide or aluminide among them. They were listed beforehand, but the model was then changed after runs on closely related cycles, and a few weren't calculated. In rev-vdW-DF2 it grew the metal in 13 of 15 that did (7 if every adsorbate crowds every other, and 4 in RPBE), though two of those were only a Cu precursor's own decomposition. The count stayed at 13 until more of nitrogen's steps were added, which made it 14, but that came after these results had been seen, so the gain is no test. It grew the metal in just 2 of 12 more that had been set aside as poorer tests. It grew a conducting nitride in 2 of 10 that did, and only from 450 °C. Of 28 that gave an oxide, another nitride or nothing, it wrongly grew the conductor in 11 (4 with that crowding), and nothing in 14. With O₂ or O₃ as the only co-reactant, all 12 processes of Co, Cu, Ni and W really gave oxides, but it gave the metal in 7. It was off by a mean 122 K (23% of the absolute temperature; +89 K with its sign) in 11 lowest reported temperatures of growth, most of all on the nitrides, against 79 K for guessing their median. In 11 temperatures of decomposition, many only bounds and none on Cu or Ni, it was off by 264 K (51%; +264 K), or 135 K (26%; +84 K) with graphite, against 66 K. Those figures count as 650 °C the 2 that didn't grow below that, and the 7 that didn't decompose (1 with graphite)."], "members": [{"member": "CH3OH", "note": "None up to 923 K in rev-vdW-DF2, r²SCAN+rVV10, optB88-vdW and RPBE. As the precursor lands, a ligand already lets go of much of its hold on the metal, so its binding includes that, and its first barriers aren't those of the whole molecule. Whether a search finds such a form is partly chance, and can make similar precursors' binding differ by over 2 eV. The precursor's carbon has no sink in the model's main runs, so any that stays shuts the face, and limits the growth by assumption. A lack of deposition by the precursor alone, or a window's upper end, is therefore no sign that it's stable. In the other limit, if its carbon can also become graphite with no barrier, which may be too easy, the precursor alone first goes on depositing at 50 °C in rev-vdW-DF2. Only bare C atoms and chains become graphite, so any other fragments can jam the face, and delay that by over 100 K."}, {"member": "H2", "note": "None up to 923 K in rev-vdW-DF2, r²SCAN+rVV10, optB88-vdW and RPBE. How much of it would form wasn't calculated. As the precursor lands, a ligand already lets go of much of its hold on the metal, so its binding includes that, and its first barriers aren't those of the whole molecule. Whether a search finds such a form is partly chance, and can make similar precursors' binding differ by over 2 eV. The precursor's carbon has no sink in the model's main runs, so any that stays shuts the face, and limits the growth by assumption. A lack of deposition by the precursor alone, or a window's upper end, is therefore no sign that it's stable. In the other limit, if its carbon can also become graphite with no barrier, which may be too easy, the precursor alone first goes on depositing at 50 °C in rev-vdW-DF2. Only bare C atoms and chains become graphite, so any other fragments can jam the face, and delay that by over 100 K. Growth counts as self-limited at 425 to 525 °C in rev-vdW-DF2; 100 to 200 and 450 to 500 °C in r²SCAN+rVV10; 425 to 450 °C in optB88-vdW, though it's unlimited at a lower temperature. Only thresholds tell the two apart, so it may still rise in step with the dose. "}, {"member": "H2O", "note": "None up to 923 K in RPBE. With shared crowding, none. How much of it would form wasn't calculated. At 375 °C rev-vdW-DF2 favours solid MoC after Mo(PhEt)2, by 0.30 eV an atom; and MoO2 after H2O, by 0.63 eV an atom. The model keeps such atoms on top, for another dose to remove, so a real film may be less pure, or that solid. At 525 °C in rev-vdW-DF2; 325 °C in r²SCAN+rVV10; 175 and 500 °C in optB88-vdW the deposit rises in step with the precursor's dose, though the precursor alone deposits almost nothing. That run has only the shared steps, and may crowd the precursor's own O, N or Si differently, so either result may be false. As the precursor lands, a ligand already lets go of much of its hold on the metal, so its binding includes that, and its first barriers aren't those of the whole molecule. Whether a search finds such a form is partly chance, and can make similar precursors' binding differ by over 2 eV. The precursor's carbon has no sink in the model's main runs, so any that stays shuts the face, and limits the growth by assumption. A lack of deposition by the precursor alone, or a window's upper end, is therefore no sign that it's stable. In the other limit, if its carbon can also become graphite with no barrier, which may be too easy, the precursor alone first goes on depositing at 50 °C in rev-vdW-DF2. Only bare C atoms and chains become graphite, so any other fragments can jam the face, and delay that by over 100 K. Growth counts as self-limited at 375 to 500 °C in rev-vdW-DF2; 175 and 400 to 550 °C in r²SCAN+rVV10; 375 to 475 °C in optB88-vdW, though it's unlimited at a lower temperature. Only thresholds tell the two apart, so it may still rise in step with the dose. Near or below the simulated amounts of O*, DFT's layers rebuild the face or react, so their saturation is unsure, and a real face may go on reacting.", "rev-vdW-DF2": 623.0, "r²SCAN+rVV10": 673.0, "optB88-vdW": 648.0}, {"member": "HCOOH", "note": "None up to 923 K in rev-vdW-DF2, optB88-vdW and RPBE. How much of it would form wasn't calculated. At 475 to 525 °C in rev-vdW-DF2; 275 to 325, 500 and 550 °C in r²SCAN+rVV10; 500 °C in optB88-vdW the deposit rises in step with the precursor's dose, though the precursor alone deposits almost nothing. That run has only the shared steps, and may crowd the precursor's own O, N or Si differently, so either result may be false. As the precursor lands, a ligand already lets go of much of its hold on the metal, so its binding includes that, and its first barriers aren't those of the whole molecule. Whether a search finds such a form is partly chance, and can make similar precursors' binding differ by over 2 eV. The precursor's carbon has no sink in the model's main runs, so any that stays shuts the face, and limits the growth by assumption. A lack of deposition by the precursor alone, or a window's upper end, is therefore no sign that it's stable. In the other limit, if its carbon can also become graphite with no barrier, which may be too easy, the precursor alone first goes on depositing at 50 °C in rev-vdW-DF2. Only bare C atoms and chains become graphite, so any other fragments can jam the face, and delay that by over 100 K. Growth counts as self-limited at 125 °C in rev-vdW-DF2; 100 to 125 and 525 °C in r²SCAN+rVV10, though it's unlimited at a lower temperature. Only thresholds tell the two apart, so it may still rise in step with the dose. Near or below the simulated amounts of O*, DFT's layers rebuild the face or react, so their saturation is unsure, and a real face may go on reacting.", "r²SCAN+rVV10": 823.0}, {"member": "N2H4", "note": "None up to 923 K in rev-vdW-DF2, r²SCAN+rVV10, optB88-vdW and RPBE. How much of it would form wasn't calculated. As the precursor lands, a ligand already lets go of much of its hold on the metal, so its binding includes that, and its first barriers aren't those of the whole molecule. Whether a search finds such a form is partly chance, and can make similar precursors' binding differ by over 2 eV. The precursor's carbon has no sink in the model's main runs, so any that stays shuts the face, and limits the growth by assumption. A lack of deposition by the precursor alone, or a window's upper end, is therefore no sign that it's stable. In the other limit, if its carbon can also become graphite with no barrier, which may be too easy, the precursor alone first goes on depositing at 50 °C in rev-vdW-DF2. Only bare C atoms and chains become graphite, so any other fragments can jam the face, and delay that by over 100 K. Growth counts as self-limited at 400 to 425 °C in rev-vdW-DF2; 100 and 425 to 475 °C in r²SCAN+rVV10, though it's unlimited at a lower temperature. Only thresholds tell the two apart, so it may still rise in step with the dose. At 350 °C in optB88-vdW, where no growth is given, Mo starts to deposit within 200 more cycles, though perhaps not as the pure film. A functional was run so long at one temperature at most, so growth may start late at others too. Near or below the simulated amounts of N*, DFT's layers rebuild the face or react, so their saturation is unsure, and a real face may go on reacting."}, {"member": "NH3", "note": "None up to 923 K in rev-vdW-DF2, r²SCAN+rVV10, optB88-vdW and RPBE. How much of it would form wasn't calculated. As the precursor lands, a ligand already lets go of much of its hold on the metal, so its binding includes that, and its first barriers aren't those of the whole molecule. Whether a search finds such a form is partly chance, and can make similar precursors' binding differ by over 2 eV. The precursor's carbon has no sink in the model's main runs, so any that stays shuts the face, and limits the growth by assumption. A lack of deposition by the precursor alone, or a window's upper end, is therefore no sign that it's stable. In the other limit, if its carbon can also become graphite with no barrier, which may be too easy, the precursor alone first goes on depositing at 50 °C in rev-vdW-DF2. Only bare C atoms and chains become graphite, so any other fragments can jam the face, and delay that by over 100 K. Growth counts as self-limited at 400 to 450 °C in rev-vdW-DF2; 100, 150 and 425 to 475 °C in r²SCAN+rVV10, though it's unlimited at a lower temperature. Only thresholds tell the two apart, so it may still rise in step with the dose. At 350 °C in optB88-vdW, where no growth is given, Mo starts to deposit within 200 more cycles, though perhaps not as the pure film. A functional was run so long at one temperature at most, so growth may start late at others too. Near or below the simulated amounts of N*, DFT's layers rebuild the face or react, so their saturation is unsure, and a real face may go on reacting."}, {"member": "O2", "note": "None up to 923 K in RPBE. With shared crowding, none. The cycles already deposit from 548 K in rev-vdW-DF2 (solid MoO2), 573 K in r²SCAN+rVV10 (solid MoO2) and 548 K in optB88-vdW (solid MoO2), and only the favouring of that solid keeps this from counting. How much of it would form wasn't calculated. At 375 °C rev-vdW-DF2 favours solid MoC after Mo(PhEt)2, by 0.31 eV an atom; and MoO2 after O2, by 1.53 eV an atom. The model keeps such atoms on top, for another dose to remove, so a real film may be less pure, or that solid. With O2 or O3 alone, all 12 checked published processes of Co, Cu, Ni and W gave oxides, which can't grow in these cycles, so the growth of metallic Mo is probably false. At 275 °C in rev-vdW-DF2; 275 °C in optB88-vdW the deposit rises in step with the precursor's dose, though the precursor alone deposits almost nothing. That run has only the shared steps, and may crowd the precursor's own O, N or Si differently, so either result may be false. As the precursor lands, a ligand already lets go of much of its hold on the metal, so its binding includes that, and its first barriers aren't those of the whole molecule. Whether a search finds such a form is partly chance, and can make similar precursors' binding differ by over 2 eV. The precursor's carbon has no sink in the model's main runs, so any that stays shuts the face, and limits the growth by assumption. A lack of deposition by the precursor alone, or a window's upper end, is therefore no sign that it's stable. In the other limit, if its carbon can also become graphite with no barrier, which may be too easy, the precursor alone first goes on depositing at 50 °C in rev-vdW-DF2. Only bare C atoms and chains become graphite, so any other fragments can jam the face, and delay that by over 100 K. MoO3 leaves as fast as its vapour pressure in the model allows at 625 to 650 °C in rev-vdW-DF2; 350 °C in RPBE. That rate is an upper bound, and the pressure can be several powers of ten off, so any etching, onset or end of growth there is unsure. Growth counts as self-limited at 375 to 525 °C in rev-vdW-DF2; 375 to 575 °C in r²SCAN+rVV10; 400 to 525 °C in optB88-vdW, though it's unlimited at a lower temperature. Only thresholds tell the two apart, so it may still rise in step with the dose. Up to 400 °C the film is etched as MoO3 in only some functionals (350 °C in RPBE), so that may be their error. At 350 °C that gas's vapour pressure is about 1e-16 Pa in rev-vdW-DF2, 1e-20 Pa in r²SCAN+rVV10, 1e-17 Pa in optB88-vdW and 1e-5 Pa in RPBE. Near or below the simulated amounts of O*, DFT's layers rebuild the face or react, so their saturation is unsure, and a real face may go on reacting.", "rev-vdW-DF2": 623.0, "r²SCAN+rVV10": 648.0, "optB88-vdW": 673.0}, {"member": "O2 and then H2", "note": "None up to 923 K in RPBE. With shared crowding, none. The cycles already deposit from 548 K in rev-vdW-DF2 (solid MoO2), 573 K in r²SCAN+rVV10 (solid MoO2) and 548 K in optB88-vdW (solid MoO2), and only the favouring of that solid keeps this from counting. How much of it would form wasn't calculated. At 375 °C rev-vdW-DF2 favours solid MoC after Mo(PhEt)2, by 0.30 eV an atom; and MoO2 after O2, by 1.53 eV an atom. The model keeps such atoms on top, for another dose to remove, so a real film may be less pure, or that solid. At 275 and 525 °C in rev-vdW-DF2; 275 and 500 °C in optB88-vdW the deposit rises in step with the precursor's dose, though the precursor alone deposits almost nothing. That run has only the shared steps, and may crowd the precursor's own O, N or Si differently, so either result may be false. As the precursor lands, a ligand already lets go of much of its hold on the metal, so its binding includes that, and its first barriers aren't those of the whole molecule. Whether a search finds such a form is partly chance, and can make similar precursors' binding differ by over 2 eV. The precursor's carbon has no sink in the model's main runs, so any that stays shuts the face, and limits the growth by assumption. A lack of deposition by the precursor alone, or a window's upper end, is therefore no sign that it's stable. In the other limit, if its carbon can also become graphite with no barrier, which may be too easy, the precursor alone first goes on depositing at 50 °C in rev-vdW-DF2. Only bare C atoms and chains become graphite, so any other fragments can jam the face, and delay that by over 100 K. MoO3 leaves as fast as its vapour pressure in the model allows at 625 to 650 °C in rev-vdW-DF2; 300 to 375 °C in RPBE. That rate is an upper bound, and the pressure can be several powers of ten off, so any etching, onset or end of growth there is unsure. Growth counts as self-limited at 425 to 550 °C in r²SCAN+rVV10; 425 to 475 °C in optB88-vdW, though it's unlimited at a lower temperature. Only thresholds tell the two apart, so it may still rise in step with the dose. Growth counts as self-limited at 400 to 475 °C in rev-vdW-DF2, but may not be saturated, since at up to 100 K less the deposit rises steeply with a longer dose. At 325 °C in RPBE the cycles don't settle, but swing, and their mean is given. Such swings need the model's uniform layer, and may not be real. Up to 400 °C the film is etched as MoO3 in only some functionals (325 to 400 °C in RPBE), so that may be their error. At 325 °C that gas's vapour pressure is about 1e-17 Pa in rev-vdW-DF2, 1e-21 Pa in r²SCAN+rVV10, 1e-19 Pa in optB88-vdW and 1e-6 Pa in RPBE. Near or below the simulated amounts of O*, DFT's layers rebuild the face or react, so their saturation is unsure, and a real face may go on reacting.", "rev-vdW-DF2": 598.0, "r²SCAN+rVV10": 648.0, "optB88-vdW": 698.0}, {"member": "O3", "note": "None up to 923 K in RPBE. With shared crowding, none. The cycles already deposit from 548 K in rev-vdW-DF2 (solid MoO2), 573 K in r²SCAN+rVV10 (solid MoO2) and 548 K in optB88-vdW (solid MoO2), and only the favouring of that solid keeps this from counting. How much of it would form wasn't calculated. At 375 °C rev-vdW-DF2 favours solid MoC after Mo(PhEt)2, by 0.31 eV an atom; and MoO2 after O3, by 1.54 eV an atom. The model keeps such atoms on top, for another dose to remove, so a real film may be less pure, or that solid. With O2 or O3 alone, all 12 checked published processes of Co, Cu, Ni and W gave oxides, which can't grow in these cycles, so the growth of metallic Mo is probably false. At 275 °C in rev-vdW-DF2; 275 °C in optB88-vdW the deposit rises in step with the precursor's dose, though the precursor alone deposits almost nothing. That run has only the shared steps, and may crowd the precursor's own O, N or Si differently, so either result may be false. As the precursor lands, a ligand already lets go of much of its hold on the metal, so its binding includes that, and its first barriers aren't those of the whole molecule. Whether a search finds such a form is partly chance, and can make similar precursors' binding differ by over 2 eV. The precursor's carbon has no sink in the model's main runs, so any that stays shuts the face, and limits the growth by assumption. A lack of deposition by the precursor alone, or a window's upper end, is therefore no sign that it's stable. In the other limit, if its carbon can also become graphite with no barrier, which may be too easy, the precursor alone first goes on depositing at 50 °C in rev-vdW-DF2. Only bare C atoms and chains become graphite, so any other fragments can jam the face, and delay that by over 100 K. MoO3 leaves as fast as its vapour pressure in the model allows at 625 to 650 °C in rev-vdW-DF2; 350 °C in RPBE. That rate is an upper bound, and the pressure can be several powers of ten off, so any etching, onset or end of growth there is unsure. Growth counts as self-limited at 375 to 525 °C in rev-vdW-DF2; 375 to 575 °C in r²SCAN+rVV10; 400 to 525 °C in optB88-vdW, though it's unlimited at a lower temperature. Only thresholds tell the two apart, so it may still rise in step with the dose. Up to 400 °C the film is etched as MoO3 in only some functionals (350 °C in RPBE), so that may be their error. At 350 °C that gas's vapour pressure is about 1e-16 Pa in rev-vdW-DF2, 1e-20 Pa in r²SCAN+rVV10, 1e-17 Pa in optB88-vdW and 1e-5 Pa in RPBE. Near or below the simulated amounts of O*, DFT's layers rebuild the face or react, so their saturation is unsure, and a real face may go on reacting.", "rev-vdW-DF2": 623.0, "r²SCAN+rVV10": 648.0, "optB88-vdW": 673.0}, {"member": "O3 and then H2", "note": "None up to 923 K in RPBE. With shared crowding, none. The cycles already deposit from 548 K in rev-vdW-DF2 (solid MoO2), 573 K in r²SCAN+rVV10 (solid MoO2) and 548 K in optB88-vdW (solid MoO2), and only the favouring of that solid keeps this from counting. How much of it would form wasn't calculated. At 375 °C rev-vdW-DF2 favours solid MoC after Mo(PhEt)2, by 0.30 eV an atom; and MoO2 after O3, by 1.54 eV an atom. The model keeps such atoms on top, for another dose to remove, so a real film may be less pure, or that solid. At 275 and 525 °C in rev-vdW-DF2; 275 and 500 °C in optB88-vdW the deposit rises in step with the precursor's dose, though the precursor alone deposits almost nothing. That run has only the shared steps, and may crowd the precursor's own O, N or Si differently, so either result may be false. As the precursor lands, a ligand already lets go of much of its hold on the metal, so its binding includes that, and its first barriers aren't those of the whole molecule. Whether a search finds such a form is partly chance, and can make similar precursors' binding differ by over 2 eV. The precursor's carbon has no sink in the model's main runs, so any that stays shuts the face, and limits the growth by assumption. A lack of deposition by the precursor alone, or a window's upper end, is therefore no sign that it's stable. In the other limit, if its carbon can also become graphite with no barrier, which may be too easy, the precursor alone first goes on depositing at 50 °C in rev-vdW-DF2. Only bare C atoms and chains become graphite, so any other fragments can jam the face, and delay that by over 100 K. MoO3 leaves as fast as its vapour pressure in the model allows at 625 to 650 °C in rev-vdW-DF2; 300 to 375 °C in RPBE. That rate is an upper bound, and the pressure can be several powers of ten off, so any etching, onset or end of growth there is unsure. Growth counts as self-limited at 425 to 550 °C in r²SCAN+rVV10; 425 to 475 °C in optB88-vdW, though it's unlimited at a lower temperature. Only thresholds tell the two apart, so it may still rise in step with the dose. Growth counts as self-limited at 400 to 475 °C in rev-vdW-DF2, but may not be saturated, since at up to 100 K less the deposit rises steeply with a longer dose. At 325 °C in RPBE the cycles don't settle, but swing, and their mean is given. Such swings need the model's uniform layer, and may not be real. Up to 400 °C the film is etched as MoO3 in only some functionals (325 to 400 °C in RPBE), so that may be their error. At 325 °C that gas's vapour pressure is about 1e-17 Pa in rev-vdW-DF2, 1e-21 Pa in r²SCAN+rVV10, 1e-19 Pa in optB88-vdW and 1e-6 Pa in RPBE. Near or below the simulated amounts of O*, DFT's layers rebuild the face or react, so their saturation is unsure, and a real face may go on reacting.", "rev-vdW-DF2": 598.0, "r²SCAN+rVV10": 648.0, "optB88-vdW": 698.0}], "agreement": {"margin": 25.0, "all methods": {"on_each_member's_sign": {"agree": 5, "disagree": 0}, "on_each_pair's_order": {"agree": 0, "disagree": 0, "too_close_to_tell": 10}}, "rev-vdW-DF2 against r²SCAN+rVV10": {"on_each_member's_sign": {"agree": 5, "disagree": 0}, "on_each_pair's_order": {"agree": 0, "disagree": 0, "too_close_to_tell": 10}, "mean_difference": -40.0, "mean_absolute_difference_as_percent_of_the_mean_size": 6.1, "mean_absolute_difference_in_changes_between_members_as_percent_of_their_mean_size": null}, "optB88-vdW against r²SCAN+rVV10": {"on_each_member's_sign": {"agree": 5, "disagree": 0}, "on_each_pair's_order": {"agree": 0, "disagree": 0, "too_close_to_tell": 10}, "mean_difference": 25.0, "mean_absolute_difference_as_percent_of_the_mean_size": 5.4, "mean_absolute_difference_in_changes_between_members_as_percent_of_their_mean_size": null}}}, {"quantity": "the width of the film's window of self-limited growth up to 400 °C, in K (25 for each temperature in it)", "methods_and_checks": ["Our own mean-field simulations of thermal ALD on one face of the film, every 25 °C from 50 to 650 °C, with rate constants from plane-wave DFT: rev-vdW-DF2's structures and vibrations, and each functional's single points. Doses are 10 Pa of the precursor for 2 s and 100 Pa of each co-reactant for 10 s. optB88-vdW is close kin to rev-vdW-DF2, and RPBE has no dispersion, which can give a molecule a false barrier to landing. The model has only the film's own surface and buries free carbon only where a quantity says so, so it can miss the decomposition that ends a real window. It assumes that by-products never return, so that an uphill cycle can run, that a dose of Si or B limits itself, and that just one layer of a compound film can react in a cycle, and mixes freely. It also assumes that H and a co-reactant's own species don't crowd the precursor's, though in DFT's layers they do. Many windows rest on that, so a note gives rev-vdW-DF2's value with shared crowding where it differs. Each cycle has its own list of steps, whose choice can change a carbon-bearing precursor's growth hundreds of times, and decide whether there is any. A full layer can jam, since a step's products need their whole size in it, which can give a false lack of growth. Growth can be very sensitive to those sizes: making one residue 7% smaller cut one cycle's a hundredfold, and giving fragments that differ only in H their own sizes, in place of one, moved some onsets by over 200 K, in several functionals alike. Growth counts as the film's where it's near its composition, the precursor doesn't go on depositing with its residues, and no one foreign solid stays favoured, with over one atom a nm² of its foreign elements on the face, through all the doses (in unlimited growth, the precursor's) of the last cycle, or of most of the last ones where they swing. One usually is after some dose, so a real film may be impure. Growth doesn't count as self-limited where a longer dose of the precursor, or of a co-reactant with Al or Zn, was found to raise the deposit steeply, to several layers. All four functionals put every checked deposition from a halide, a carbonyl or RuO4 too far uphill, by about half of its enthalpy's mean size, so a lack of growth, or etching, may be false even where they agree. This model missed our pass mark against published processes (70% of each outcome right, and temperatures within 50 K, better than guessing their median and 75% in order). So did an earlier version, whose cases guided its changes. It ran at its own doses, on flat faces, and is fitted to no case, but wasn't built blind to any. Growth counted, self-limited or not, at any temperature that the paper tried, unless one foreign solid stayed favoured. The figures are rev-vdW-DF2's. Its new cases are too few for a pass. Of 6 processes that grew the metal, it grew it in 3, but all of those are just old cases with one more dose. In 6 that grew an oxide or a nitride, it grew no metal, but nothing else either. For 7 precursors, its temperatures of decomposition were a mean 219 K from the published ones (42% of the absolute temperature; +162 K with its sign), or 120 K (23%; +40 K) if their carbon can become graphite, against 85 K for guessing their median. Many of the published ones are only upper bounds, and one is disputed. On the old cases, which are no test of the changes, it grew the metal in 19 of the 24 that did (RPBE in 4, and rev-vdW-DF2 in 2 if every adsorbate crowds every other), and wrongly in 3 of the 11 that didn't. It was off by 78 K (16%; +58 K) in 18 lowest reported temperatures of growth, against 47 K for guessing, and by 267 K (50%; +255 K) in 8 of decomposition, or 126 K (24%; +37 K) with graphite, against 86 K. Temperatures outside 50 to 650 °C count as those ends, and without graphite 9 of the 15 precursors didn't decompose below 650 °C. Most of the processes that grew the metal burn the ligands of Ru, Rh or Ir, and none confirms the model's growth from a chloride, or of a silicide or an aluminide. The model also missed our pass mark on published processes for Co, Cu, Ni, Pt, W and four nitrides, with no silicide or aluminide among them. They were listed beforehand, but the model was then changed after runs on closely related cycles, and a few weren't calculated. In rev-vdW-DF2 it grew the metal in 13 of 15 that did (7 if every adsorbate crowds every other, and 4 in RPBE), though two of those were only a Cu precursor's own decomposition. The count stayed at 13 until more of nitrogen's steps were added, which made it 14, but that came after these results had been seen, so the gain is no test. It grew the metal in just 2 of 12 more that had been set aside as poorer tests. It grew a conducting nitride in 2 of 10 that did, and only from 450 °C. Of 28 that gave an oxide, another nitride or nothing, it wrongly grew the conductor in 11 (4 with that crowding), and nothing in 14. With O₂ or O₃ as the only co-reactant, all 12 processes of Co, Cu, Ni and W really gave oxides, but it gave the metal in 7. It was off by a mean 122 K (23% of the absolute temperature; +89 K with its sign) in 11 lowest reported temperatures of growth, most of all on the nitrides, against 79 K for guessing their median. In 11 temperatures of decomposition, many only bounds and none on Cu or Ni, it was off by 264 K (51%; +264 K), or 135 K (26%; +84 K) with graphite, against 66 K. Those figures count as 650 °C the 2 that didn't grow below that, and the 7 that didn't decompose (1 with graphite)."], "members": [{"member": "CH3OH", "note": "As the precursor lands, a ligand already lets go of much of its hold on the metal, so its binding includes that, and its first barriers aren't those of the whole molecule. Whether a search finds such a form is partly chance, and can make similar precursors' binding differ by over 2 eV. The precursor's carbon has no sink in the model's main runs, so any that stays shuts the face, and limits the growth by assumption. A lack of deposition by the precursor alone, or a window's upper end, is therefore no sign that it's stable. In the other limit, if its carbon can also become graphite with no barrier, which may be too easy, the precursor alone first goes on depositing at 50 °C in rev-vdW-DF2. Only bare C atoms and chains become graphite, so any other fragments can jam the face, and delay that by over 100 K.", "rev-vdW-DF2": 0.0, "r²SCAN+rVV10": 0.0, "optB88-vdW": 0.0, "RPBE": 0.0}, {"member": "H2", "note": "As the precursor lands, a ligand already lets go of much of its hold on the metal, so its binding includes that, and its first barriers aren't those of the whole molecule. Whether a search finds such a form is partly chance, and can make similar precursors' binding differ by over 2 eV. The precursor's carbon has no sink in the model's main runs, so any that stays shuts the face, and limits the growth by assumption. A lack of deposition by the precursor alone, or a window's upper end, is therefore no sign that it's stable. In the other limit, if its carbon can also become graphite with no barrier, which may be too easy, the precursor alone first goes on depositing at 50 °C in rev-vdW-DF2. Only bare C atoms and chains become graphite, so any other fragments can jam the face, and delay that by over 100 K. Growth counts as self-limited at 425 to 525 °C in rev-vdW-DF2; 100 to 200 and 450 to 500 °C in r²SCAN+rVV10; 425 to 450 °C in optB88-vdW, though it's unlimited at a lower temperature. Only thresholds tell the two apart, so it may still rise in step with the dose. ", "rev-vdW-DF2": 0.0, "r²SCAN+rVV10": 0.0, "optB88-vdW": 0.0, "RPBE": 0.0}, {"member": "H2O", "note": "With shared crowding, 0 K. The precursor's own deposition leaves 0 K of rev-vdW-DF2's window if its carbon can also become graphite with no barrier. At 375 °C rev-vdW-DF2 favours solid MoC after Mo(PhEt)2, by 0.30 eV an atom; and MoO2 after H2O, by 0.63 eV an atom. The model keeps such atoms on top, for another dose to remove, so a real film may be less pure, or that solid. At 525 °C in rev-vdW-DF2; 325 °C in r²SCAN+rVV10; 175 and 500 °C in optB88-vdW the deposit rises in step with the precursor's dose, though the precursor alone deposits almost nothing. That run has only the shared steps, and may crowd the precursor's own O, N or Si differently, so either result may be false. As the precursor lands, a ligand already lets go of much of its hold on the metal, so its binding includes that, and its first barriers aren't those of the whole molecule. Whether a search finds such a form is partly chance, and can make similar precursors' binding differ by over 2 eV. The precursor's carbon has no sink in the model's main runs, so any that stays shuts the face, and limits the growth by assumption. A lack of deposition by the precursor alone, or a window's upper end, is therefore no sign that it's stable. In the other limit, if its carbon can also become graphite with no barrier, which may be too easy, the precursor alone first goes on depositing at 50 °C in rev-vdW-DF2. Only bare C atoms and chains become graphite, so any other fragments can jam the face, and delay that by over 100 K. Growth counts as self-limited at 375 to 500 °C in rev-vdW-DF2; 175 and 400 to 550 °C in r²SCAN+rVV10; 375 to 475 °C in optB88-vdW, though it's unlimited at a lower temperature. Only thresholds tell the two apart, so it may still rise in step with the dose. Near or below the simulated amounts of O*, DFT's layers rebuild the face or react, so their saturation is unsure, and a real face may go on reacting.", "r²SCAN+rVV10": 25.0, "RPBE": 0.0}, {"member": "HCOOH", "note": "At 475 to 525 °C in rev-vdW-DF2; 275 to 325, 500 and 550 °C in r²SCAN+rVV10; 500 °C in optB88-vdW the deposit rises in step with the precursor's dose, though the precursor alone deposits almost nothing. That run has only the shared steps, and may crowd the precursor's own O, N or Si differently, so either result may be false. As the precursor lands, a ligand already lets go of much of its hold on the metal, so its binding includes that, and its first barriers aren't those of the whole molecule. Whether a search finds such a form is partly chance, and can make similar precursors' binding differ by over 2 eV. The precursor's carbon has no sink in the model's main runs, so any that stays shuts the face, and limits the growth by assumption. A lack of deposition by the precursor alone, or a window's upper end, is therefore no sign that it's stable. In the other limit, if its carbon can also become graphite with no barrier, which may be too easy, the precursor alone first goes on depositing at 50 °C in rev-vdW-DF2. Only bare C atoms and chains become graphite, so any other fragments can jam the face, and delay that by over 100 K. Growth counts as self-limited at 125 °C in rev-vdW-DF2; 100 to 125 and 525 °C in r²SCAN+rVV10, though it's unlimited at a lower temperature. Only thresholds tell the two apart, so it may still rise in step with the dose. Near or below the simulated amounts of O*, DFT's layers rebuild the face or react, so their saturation is unsure, and a real face may go on reacting.", "rev-vdW-DF2": 0.0, "r²SCAN+rVV10": 0.0, "optB88-vdW": 0.0, "RPBE": 0.0}, {"member": "N2H4", "note": "As the precursor lands, a ligand already lets go of much of its hold on the metal, so its binding includes that, and its first barriers aren't those of the whole molecule. Whether a search finds such a form is partly chance, and can make similar precursors' binding differ by over 2 eV. The precursor's carbon has no sink in the model's main runs, so any that stays shuts the face, and limits the growth by assumption. A lack of deposition by the precursor alone, or a window's upper end, is therefore no sign that it's stable. In the other limit, if its carbon can also become graphite with no barrier, which may be too easy, the precursor alone first goes on depositing at 50 °C in rev-vdW-DF2. Only bare C atoms and chains become graphite, so any other fragments can jam the face, and delay that by over 100 K. Growth counts as self-limited at 400 to 425 °C in rev-vdW-DF2; 100 and 425 to 475 °C in r²SCAN+rVV10, though it's unlimited at a lower temperature. Only thresholds tell the two apart, so it may still rise in step with the dose. At 350 °C in optB88-vdW, where no growth is given, Mo starts to deposit within 200 more cycles, though perhaps not as the pure film. A functional was run so long at one temperature at most, so growth may start late at others too. Near or below the simulated amounts of N*, DFT's layers rebuild the face or react, so their saturation is unsure, and a real face may go on reacting.", "rev-vdW-DF2": 0.0, "r²SCAN+rVV10": 0.0, "optB88-vdW": 0.0, "RPBE": 0.0}, {"member": "NH3", "note": "As the precursor lands, a ligand already lets go of much of its hold on the metal, so its binding includes that, and its first barriers aren't those of the whole molecule. Whether a search finds such a form is partly chance, and can make similar precursors' binding differ by over 2 eV. The precursor's carbon has no sink in the model's main runs, so any that stays shuts the face, and limits the growth by assumption. A lack of deposition by the precursor alone, or a window's upper end, is therefore no sign that it's stable. In the other limit, if its carbon can also become graphite with no barrier, which may be too easy, the precursor alone first goes on depositing at 50 °C in rev-vdW-DF2. Only bare C atoms and chains become graphite, so any other fragments can jam the face, and delay that by over 100 K. Growth counts as self-limited at 400 to 450 °C in rev-vdW-DF2; 100, 150 and 425 to 475 °C in r²SCAN+rVV10, though it's unlimited at a lower temperature. Only thresholds tell the two apart, so it may still rise in step with the dose. At 350 °C in optB88-vdW, where no growth is given, Mo starts to deposit within 200 more cycles, though perhaps not as the pure film. A functional was run so long at one temperature at most, so growth may start late at others too. Near or below the simulated amounts of N*, DFT's layers rebuild the face or react, so their saturation is unsure, and a real face may go on reacting.", "rev-vdW-DF2": 0.0, "r²SCAN+rVV10": 0.0, "optB88-vdW": 0.0, "RPBE": 0.0}, {"member": "O2", "note": "With shared crowding, 0 K. The precursor's own deposition leaves 0 K of rev-vdW-DF2's window if its carbon can also become graphite with no barrier. At 375 °C rev-vdW-DF2 favours solid MoC after Mo(PhEt)2, by 0.31 eV an atom; and MoO2 after O2, by 1.53 eV an atom. The model keeps such atoms on top, for another dose to remove, so a real film may be less pure, or that solid. With O2 or O3 alone, all 12 checked published processes of Co, Cu, Ni and W gave oxides, which can't grow in these cycles, so the growth of metallic Mo is probably false. At 275 °C in rev-vdW-DF2; 275 °C in optB88-vdW the deposit rises in step with the precursor's dose, though the precursor alone deposits almost nothing. That run has only the shared steps, and may crowd the precursor's own O, N or Si differently, so either result may be false. As the precursor lands, a ligand already lets go of much of its hold on the metal, so its binding includes that, and its first barriers aren't those of the whole molecule. Whether a search finds such a form is partly chance, and can make similar precursors' binding differ by over 2 eV. The precursor's carbon has no sink in the model's main runs, so any that stays shuts the face, and limits the growth by assumption. A lack of deposition by the precursor alone, or a window's upper end, is therefore no sign that it's stable. In the other limit, if its carbon can also become graphite with no barrier, which may be too easy, the precursor alone first goes on depositing at 50 °C in rev-vdW-DF2. Only bare C atoms and chains become graphite, so any other fragments can jam the face, and delay that by over 100 K. MoO3 leaves as fast as its vapour pressure in the model allows at 625 to 650 °C in rev-vdW-DF2; 350 °C in RPBE. That rate is an upper bound, and the pressure can be several powers of ten off, so any etching, onset or end of growth there is unsure. Growth counts as self-limited at 375 to 525 °C in rev-vdW-DF2; 375 to 575 °C in r²SCAN+rVV10; 400 to 525 °C in optB88-vdW, though it's unlimited at a lower temperature. Only thresholds tell the two apart, so it may still rise in step with the dose. Up to 400 °C the film is etched as MoO3 in only some functionals (350 °C in RPBE), so that may be their error. At 350 °C that gas's vapour pressure is about 1e-16 Pa in rev-vdW-DF2, 1e-20 Pa in r²SCAN+rVV10, 1e-17 Pa in optB88-vdW and 1e-5 Pa in RPBE. Near or below the simulated amounts of O*, DFT's layers rebuild the face or react, so their saturation is unsure, and a real face may go on reacting.", "optB88-vdW": 25.0, "RPBE": 0.0}, {"member": "O2 and then H2", "note": "With shared crowding, 0 K. The precursor's own deposition leaves 0 K of rev-vdW-DF2's window if its carbon can also become graphite with no barrier. At 375 °C rev-vdW-DF2 favours solid MoC after Mo(PhEt)2, by 0.30 eV an atom; and MoO2 after O2, by 1.53 eV an atom. The model keeps such atoms on top, for another dose to remove, so a real film may be less pure, or that solid. At 275 and 525 °C in rev-vdW-DF2; 275 and 500 °C in optB88-vdW the deposit rises in step with the precursor's dose, though the precursor alone deposits almost nothing. That run has only the shared steps, and may crowd the precursor's own O, N or Si differently, so either result may be false. As the precursor lands, a ligand already lets go of much of its hold on the metal, so its binding includes that, and its first barriers aren't those of the whole molecule. Whether a search finds such a form is partly chance, and can make similar precursors' binding differ by over 2 eV. The precursor's carbon has no sink in the model's main runs, so any that stays shuts the face, and limits the growth by assumption. A lack of deposition by the precursor alone, or a window's upper end, is therefore no sign that it's stable. In the other limit, if its carbon can also become graphite with no barrier, which may be too easy, the precursor alone first goes on depositing at 50 °C in rev-vdW-DF2. Only bare C atoms and chains become graphite, so any other fragments can jam the face, and delay that by over 100 K. MoO3 leaves as fast as its vapour pressure in the model allows at 625 to 650 °C in rev-vdW-DF2; 300 to 375 °C in RPBE. That rate is an upper bound, and the pressure can be several powers of ten off, so any etching, onset or end of growth there is unsure. Growth counts as self-limited at 425 to 550 °C in r²SCAN+rVV10; 425 to 475 °C in optB88-vdW, though it's unlimited at a lower temperature. Only thresholds tell the two apart, so it may still rise in step with the dose. Growth counts as self-limited at 400 to 475 °C in rev-vdW-DF2, but may not be saturated, since at up to 100 K less the deposit rises steeply with a longer dose. At 325 °C in RPBE the cycles don't settle, but swing, and their mean is given. Such swings need the model's uniform layer, and may not be real. Up to 400 °C the film is etched as MoO3 in only some functionals (325 to 400 °C in RPBE), so that may be their error. At 325 °C that gas's vapour pressure is about 1e-17 Pa in rev-vdW-DF2, 1e-21 Pa in r²SCAN+rVV10, 1e-19 Pa in optB88-vdW and 1e-6 Pa in RPBE. Near or below the simulated amounts of O*, DFT's layers rebuild the face or react, so their saturation is unsure, and a real face may go on reacting.", "rev-vdW-DF2": 25.0, "r²SCAN+rVV10": 0.0, "optB88-vdW": 0.0, "RPBE": 0.0}, {"member": "O3", "note": "With shared crowding, 0 K. The precursor's own deposition leaves 0 K of rev-vdW-DF2's window if its carbon can also become graphite with no barrier. At 375 °C rev-vdW-DF2 favours solid MoC after Mo(PhEt)2, by 0.31 eV an atom; and MoO2 after O3, by 1.54 eV an atom. The model keeps such atoms on top, for another dose to remove, so a real film may be less pure, or that solid. With O2 or O3 alone, all 12 checked published processes of Co, Cu, Ni and W gave oxides, which can't grow in these cycles, so the growth of metallic Mo is probably false. At 275 °C in rev-vdW-DF2; 275 °C in optB88-vdW the deposit rises in step with the precursor's dose, though the precursor alone deposits almost nothing. That run has only the shared steps, and may crowd the precursor's own O, N or Si differently, so either result may be false. As the precursor lands, a ligand already lets go of much of its hold on the metal, so its binding includes that, and its first barriers aren't those of the whole molecule. Whether a search finds such a form is partly chance, and can make similar precursors' binding differ by over 2 eV. The precursor's carbon has no sink in the model's main runs, so any that stays shuts the face, and limits the growth by assumption. A lack of deposition by the precursor alone, or a window's upper end, is therefore no sign that it's stable. In the other limit, if its carbon can also become graphite with no barrier, which may be too easy, the precursor alone first goes on depositing at 50 °C in rev-vdW-DF2. Only bare C atoms and chains become graphite, so any other fragments can jam the face, and delay that by over 100 K. MoO3 leaves as fast as its vapour pressure in the model allows at 625 to 650 °C in rev-vdW-DF2; 350 °C in RPBE. That rate is an upper bound, and the pressure can be several powers of ten off, so any etching, onset or end of growth there is unsure. Growth counts as self-limited at 375 to 525 °C in rev-vdW-DF2; 375 to 575 °C in r²SCAN+rVV10; 400 to 525 °C in optB88-vdW, though it's unlimited at a lower temperature. Only thresholds tell the two apart, so it may still rise in step with the dose. Up to 400 °C the film is etched as MoO3 in only some functionals (350 °C in RPBE), so that may be their error. At 350 °C that gas's vapour pressure is about 1e-16 Pa in rev-vdW-DF2, 1e-20 Pa in r²SCAN+rVV10, 1e-17 Pa in optB88-vdW and 1e-5 Pa in RPBE. Near or below the simulated amounts of O*, DFT's layers rebuild the face or react, so their saturation is unsure, and a real face may go on reacting.", "optB88-vdW": 25.0, "RPBE": 0.0}, {"member": "O3 and then H2", "note": "With shared crowding, 0 K. The precursor's own deposition leaves 0 K of rev-vdW-DF2's window if its carbon can also become graphite with no barrier. At 375 °C rev-vdW-DF2 favours solid MoC after Mo(PhEt)2, by 0.30 eV an atom; and MoO2 after O3, by 1.54 eV an atom. The model keeps such atoms on top, for another dose to remove, so a real film may be less pure, or that solid. At 275 and 525 °C in rev-vdW-DF2; 275 and 500 °C in optB88-vdW the deposit rises in step with the precursor's dose, though the precursor alone deposits almost nothing. That run has only the shared steps, and may crowd the precursor's own O, N or Si differently, so either result may be false. As the precursor lands, a ligand already lets go of much of its hold on the metal, so its binding includes that, and its first barriers aren't those of the whole molecule. Whether a search finds such a form is partly chance, and can make similar precursors' binding differ by over 2 eV. The precursor's carbon has no sink in the model's main runs, so any that stays shuts the face, and limits the growth by assumption. A lack of deposition by the precursor alone, or a window's upper end, is therefore no sign that it's stable. In the other limit, if its carbon can also become graphite with no barrier, which may be too easy, the precursor alone first goes on depositing at 50 °C in rev-vdW-DF2. Only bare C atoms and chains become graphite, so any other fragments can jam the face, and delay that by over 100 K. MoO3 leaves as fast as its vapour pressure in the model allows at 625 to 650 °C in rev-vdW-DF2; 300 to 375 °C in RPBE. That rate is an upper bound, and the pressure can be several powers of ten off, so any etching, onset or end of growth there is unsure. Growth counts as self-limited at 425 to 550 °C in r²SCAN+rVV10; 425 to 475 °C in optB88-vdW, though it's unlimited at a lower temperature. Only thresholds tell the two apart, so it may still rise in step with the dose. Growth counts as self-limited at 400 to 475 °C in rev-vdW-DF2, but may not be saturated, since at up to 100 K less the deposit rises steeply with a longer dose. At 325 °C in RPBE the cycles don't settle, but swing, and their mean is given. Such swings need the model's uniform layer, and may not be real. Up to 400 °C the film is etched as MoO3 in only some functionals (325 to 400 °C in RPBE), so that may be their error. At 325 °C that gas's vapour pressure is about 1e-17 Pa in rev-vdW-DF2, 1e-21 Pa in r²SCAN+rVV10, 1e-19 Pa in optB88-vdW and 1e-6 Pa in RPBE. Near or below the simulated amounts of O*, DFT's layers rebuild the face or react, so their saturation is unsure, and a real face may go on reacting.", "rev-vdW-DF2": 25.0, "r²SCAN+rVV10": 0.0, "optB88-vdW": 0.0, "RPBE": 0.0}]}]}